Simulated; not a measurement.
{"material": "Pm-3m Pd₃Sn(110) on R-3 CaSnF₆(01-12)", "family": "metals on semiconductors and insulators", "design": {"substrate": "CaSnF6", "film": "Pd3Sn", "fit": 1}, "method": "One abrupt interface between two stoichiometric slabs in vacuum, at 0 K, with the film strained to the substrate. Indices are on the axes of each space group's standard setting. Each crystal was relaxed beforehand in r²SCAN+rVV10 in VASP. The learned potential PET-MAD ranked its faces and endings, and with D3 chose the arrangement, and but for magnetic metals and some other magnets set the film's thinning and inner displacements and each slab's far face, which DFT holds as they are. r²SCAN+rVV10 in our DFT code (PAW, 480 eV, dipole correction) relaxed up to 6 Å on each side of the interface, and the same atoms of each slab alone, for up to three pairs of endings. The values are those of the pair with the highest work of separation less the cost of its two cuts, which is the potential's less what the bare slabs gain in DFT. Band edges are those of the unstrained bulk crystals in HSE06, plus any spin–orbit shift from r²SCAN in VASP, lined up by the atoms' potentials in each slab's middle, and followed to the interface along any field there.", "check_against_measurements": {"summary": "The barriers were compared with published measurements on 249 pairs, whatever face was measured and with a pair's two barriers related by its measured gap, and were 0.45 eV off for electrons and 0.53 for holes (root mean square), with the largest misses on wide gaps. Their differences between two substrates under one metal beat predicting none, though for electrons only narrowly without the gaps of over 5 eV, but those between two metals on one substrate didn't: they were 0.44 eV off against 0.38, though 70% of those measured at 0.2 eV or more had the right sign. The works were compared with those of 62 pairs, mostly from liquid drops on ceramics or glass and then raised by 28% (the median by which the solid metals' calculated surface energies exceed their liquids' measured surface tensions), and were 0.76 J/m² too high on average, most of all on nitrides, SiC and diamond, and their differences were worse than predicting none (1.04 against 0.54 J/m²). The dipole is unchecked. Where two metals' barriers were calculated to differ by 0.65 eV or more, the measured difference was typically a third of that, so a ranking of metals is the calculation's, and may not hold in real contacts. The 25 electron barriers that were calculated at 0.6 eV or less, with 1.5 eV or more for holes, were 0.5 eV too low on average. About a fifth of the library was added after this comparison: most of its magnets, ordered alloys and semimetals, every crystal of over 24 atoms, and those with Pr, Nd or a noble gas. Eleven electron barriers with those metals, seven of them Cr's, were then 0.77 eV off, or 0.43 without Cr on BN, which was 2.2 eV too low. Three more were stopped unfinished.", "properties": {"electron barrier": {"bar": "missed, with an error in a change of substrate of 0.63 eV, against a bar of 0.40 and 1.31 for predicting no change", "least_change_taken_as_resolved": "0.65 eV"}, "hole barrier": {"bar": "missed, with an error in a change of substrate of 0.80 eV, against a bar of 0.40 and 1.71 for predicting no change", "least_change_taken_as_resolved": "0.8 eV"}}, "failed": {"a barrier's change between two metals on one substrate": "an error of 0.44 eV, against a bar of 0.40 and 0.38 for predicting no change", "work of separation": "an error in a change of 1.04 J/m², against a bar of 0.45 and 0.54 for predicting no change"}}, "known_limit": "Against measurements of liquid metals on crystals with a gap, this method's works of separation did worse than predicting no change. They are those of ideal, clean faces, and can be many times the measured ones, above all on diamond, SiC and nitrides. Our DFT code often warns that a k-mesh, which is shifted off Γ, lacks the crystal's symmetry. For 107 bulk crystals with that warning, the HSE06 gaps were within 0.1 eV of VASP's. Its effect on the slabs is untested.", "warnings": ["Nothing tests how far the two crystals would react in time, or whether this interface could be grown. Other faces, endings or oxygen contents can give very different values."], "caution": "Some of these results are doubtful; see the notes after them.", "substrate": {"formula": "CaSnF6", "space_group": "R-3", "lattice_lengths_A": [5.176, 5.176, 15.222], "face": "(01-12)", "cells_in_the_ending": 1, "outer_planes_before_relaxing": "F, F₂ at 1.2 Å, CaSn at 1.8 Å, F₂ at 2.4 Å (the cut goes through a plane of F₂, and leaves it partly filled, with F)", "on_the_relaxed_bare_face": "each element's outermost atom lies at a depth of 0.0 Å for F, 1.5 Å for Sn and 1.5 Å for Ca", "hse06_gap_eV": 7.97, "r2scan_rvv10_gap_without_spin_orbit_coupling_eV": 6.47, "spin_orbit_coupling_included": true, "bare_ionisation_energy_eV": 10.86, "bare_electron_affinity_eV": 2.89}, "film": {"formula": "Pd3Sn", "space_group": "Pm-3m", "lattice_lengths_A": [3.993, 3.993, 3.993], "face": "(110)", "cells_in_the_ending": 1, "outer_planes_before_relaxing": "Pd₂, PdSn at 1.4 Å, Pd₂ at 2.8 Å", "on_the_relaxed_bare_face": "each element's outermost atom lies at a depth of 0.0 Å for Pd and 1.2 Å for Sn", "note": "The lattice lengths are the unstrained crystal's, and the bare levels the strained film's.", "bare_work_function_eV": 4.29}, "fit": "4 cells of Pd₃Sn(110) on 3 of CaSnF₆(01-12), with [1-10] along [01-1-1], in 91.4 Å² and 200 atoms; the film is strained by +4.3% and −2.8% in the plane and −0.1% along its normal", "values": {"electron_barrier_eV": 1.14, "hole_barrier_eV": 6.83, "work_of_separation_J_per_m2": 0.44, "shortest_distance_across_A": 2.47, "interface_dipole_eV": 0.26}, "standard_errors": {}, "definitions": {"electron_barrier_eV": "The substrate's conduction edge less the Fermi level.", "hole_barrier_eV": "The Fermi level less the substrate's valence edge.", "work_of_separation_J_per_m2": "The energy to part the interface into two relaxed slabs, with the film still strained.", "shortest_distance_across_A": "The shortest distance between an atom of the substrate and one of the film.", "interface_dipole_eV": "How far joining raises the film's levels against the substrate's, from where a common vacuum level puts them."}, "search": ["the learned potential PET-MAD, with D3's dispersion, relaxed 32 placings of 3 pairs of endings, and has a work of separation of 0.64 J/m² for this one", "CaSnF₆ ends, before relaxing and in one cell of its face, in F, F₂ at 1.2 Å, CaSn at 1.8 Å, F₂ at 2.4 Å (the cut goes through a plane of F₂, and leaves it partly filled, with F)", "Pd₃Sn ends, before relaxing and in one cell of its face, in Pd₂, PdSn at 1.4 Å, Pd₂ at 2.8 Å"], "other_endings": ["in the same DFT with Pd₃Sn ending in PdSn, Pd₂ at 1.4 Å, PdSn at 2.8 Å, which ranks 0.14 J/m² behind: electron barrier 0.81 eV, hole barrier 7.16 eV, dipole +0.78 eV and work of separation 0.30 J/m², with a bare work function of 4.48 eV for Pd₃Sn and Pd–F nearest across (its joined cell's furthest atom, of F, moved 0.36 Å; less sure, for a rearranged bare slab)", "in the same DFT with Pd₃Sn ending in Pd, PdSn at 1.4 Å, Pd₂ at 2.8 Å (the cut goes through a plane of Pd₂, and leaves it partly filled, with Pd), which ranks 0.22 J/m² behind: electron barrier 0.98 eV, hole barrier 6.99 eV, dipole +0.43 eV and work of separation 0.37 J/m², with a bare work function of 4.30 eV for Pd₃Sn and Pd–F nearest across (its joined cell's furthest atom, of Pd, moved 0.36 Å; less sure, for a rearranged bare slab)"], "bonding": "shortest distance across 2.47 Å (Pd–F, the film's atom first); contacts within 1.17 times their covalent radii and 0.7 Å of both atoms' shortest: none", "structure": {"cell_A": [[0.0, 5.889, 0.0], [-15.529, 0.0, 0.0], [0.0, 0.0, 46.08]], "symbols": "F F F Ca Sn F F F F F F Ca Sn F F F F F F Ca Sn F F F F F F Ca Sn F F F F F F Ca Sn F F F F F F Ca Sn F F F F F F Ca Sn F F F F F F Ca Sn F F F F F F Ca Sn F F F F F F Ca Sn F F F F F F Ca Sn F F F F F F Ca Sn F F F F F F Ca Sn F F F F F F Ca Sn F F F F F F Ca Sn F F F Pd Sn Pd Pd Pd Sn Pd Pd Pd Sn Pd Pd Pd Sn Pd Pd Pd Sn Pd Pd Pd Sn Pd Pd Pd Sn Pd Pd Pd Sn Pd Pd Pd Sn Pd Pd Pd Sn Pd Pd Pd Sn Pd Pd Pd Sn Pd Pd Pd Sn Pd Pd Pd Sn Pd Pd Pd Sn Pd Pd Pd Sn Pd Pd Pd Sn Pd Pd Pd Sn Pd Pd Pd Sn Pd Pd Pd Sn Pd Pd", "substrate_atoms": 120, "positions_from_the_learned_potential_A": [[-6.84, 5.85, 6.53], [-8.59, 3.86, 7.64], [-9.32, 0.7, 7.71], [-10.29, 2.58, 8.33], [-7.7, 5.56, 8.21], [-6.17, 4.45, 8.83], [-6.91, 1.38, 8.87], [-8.47, 5.27, 10.02], [-9.54, 2.3, 10.38], [-5.98, 0.3, 11.56], [-6.76, 3.02, 11.57], [-7.76, 4.95, 12.16], [-10.35, 2.01, 12.16], [-8.76, 1.0, 12.75], [-9.55, 3.71, 12.75], [-5.97, 1.7, 13.94], [-6.97, 4.59, 14.23], [-8.57, 2.58, 15.42], [-9.36, 5.29, 15.43], [-10.35, 1.34, 16.02], [-7.76, 4.28, 16.02], [-6.17, 3.27, 16.61], [-6.96, 0.1, 16.61], [-8.56, 3.98, 17.8], [-9.56, 0.97, 18.1], [-5.98, 4.85, 19.29], [-6.77, 1.68, 19.29], [-7.76, 3.61, 19.88], [-10.35, 0.67, 19.88], [-8.81, 5.51, 20.55], [-9.52, 2.33, 20.56], [-6.04, 0.38, 21.67], [-6.96, 3.23, 22.07], [-8.64, 1.19, 23.28], [-9.32, 4.01, 23.25], [-10.48, 5.85, 23.69], [-7.79, 2.9, 23.81], [-6.25, 1.8, 24.46], [-6.84, 4.51, 24.54], [-8.7, 2.73, 25.53], [-1.66, 5.85, 6.53], [-3.41, 3.86, 7.64], [-4.14, 0.7, 7.71], [-5.11, 2.58, 8.33], [-2.53, 5.56, 8.21], [-0.99, 4.45, 8.83], [-1.74, 1.38, 8.87], [-3.29, 5.27, 10.02], [-4.36, 2.3, 10.38], [-0.8, 0.3, 11.56], [-1.59, 3.02, 11.57], [-2.59, 4.95, 12.16], [-5.18, 2.01, 12.16], [-3.58, 1.0, 12.75], [-4.38, 3.71, 12.75], [-0.79, 1.7, 13.94], [-1.79, 4.59, 14.23], [-3.39, 2.58, 15.42], [-4.18, 5.29, 15.43], [-5.18, 1.34, 16.02], [-2.59, 4.28, 16.02], [-0.99, 3.27, 16.61], [-1.79, 0.1, 16.61], [-3.38, 3.98, 17.8], [-4.38, 0.97, 18.1], [-0.8, 4.85, 19.29], [-1.6, 1.68, 19.29], [-2.59, 3.61, 19.88], [-5.18, 0.67, 19.88], [-3.65, 5.5, 20.56], [-4.36, 2.34, 20.55], [-0.86, 0.38, 21.67], [-1.8, 3.3, 22.05], [-3.42, 1.11, 23.01], [-4.17, 3.92, 23.33], [-5.23, 5.85, 23.64], [-2.62, 2.76, 23.74], [-1.06, 1.7, 24.35], [-1.73, 4.38, 24.56], [-3.54, 2.24, 25.39], [-12.02, 5.85, 6.53], [-13.77, 3.86, 7.64], [-14.5, 0.7, 7.71], [-15.46, 2.58, 8.33], [-12.88, 5.56, 8.21], [-11.34, 4.45, 8.83], [-12.09, 1.38, 8.87], [-13.64, 5.27, 10.02], [-14.72, 2.3, 10.38], [-11.15, 0.3, 11.56], [-11.94, 3.02, 11.57], [-12.94, 4.95, 12.16], [-15.53, 2.01, 12.16], [-13.93, 1.0, 12.75], [-14.73, 3.71, 12.75], [-11.15, 1.7, 13.94], [-12.15, 4.59, 14.23], [-13.74, 2.58, 15.42], [-14.54, 5.29, 15.43], [-15.53, 1.34, 16.02], [-12.94, 4.28, 16.02], [-11.35, 3.27, 16.61], [-12.14, 0.1, 16.61], [-13.73, 3.98, 17.8], [-14.74, 0.97, 18.1], [-11.15, 4.85, 19.29], [-11.95, 1.68, 19.29], [-12.94, 3.61, 19.88], [-15.53, 0.67, 19.88], [-13.98, 5.52, 20.55], [-14.7, 2.33, 20.56], [-11.2, 0.36, 21.68], [-12.08, 3.13, 21.97], [-13.8, 1.09, 23.22], [-14.52, 3.9, 22.98], [-0.08, 5.71, 23.62], [-13.0, 2.85, 23.67], [-11.47, 1.84, 24.45], [-12.18, 4.53, 24.37], [-14.06, 2.77, 25.32], [-4.02, 2.95, 39.52], [-4.02, 0.01, 39.55], [-5.97, 1.45, 38.28], [-5.96, 4.46, 38.28], [-4.02, 0.01, 36.81], [-4.02, 2.95, 36.82], [-5.96, 4.42, 35.45], [-5.97, 1.48, 35.45], [-4.02, 2.95, 34.03], [-4.02, 0.0, 34.03], [-5.96, 1.47, 32.62], [-5.96, 4.42, 32.62], [-4.03, 5.86, 31.22], [-4.03, 2.97, 31.22], [-6.02, 4.44, 29.83], [-5.91, 1.46, 29.83], [-4.02, 3.04, 28.49], [-4.02, 5.83, 28.33], [-5.89, 1.49, 27.12], [-6.04, 4.44, 27.11], [-7.91, 2.95, 39.52], [-7.91, 0.01, 39.55], [-9.85, 1.45, 38.28], [-9.85, 4.46, 38.28], [-7.9, 0.01, 36.81], [-7.9, 2.95, 36.82], [-9.85, 4.42, 35.45], [-9.85, 1.48, 35.45], [-7.91, 2.95, 34.03], [-7.91, 0.0, 34.03], [-9.85, 1.47, 32.62], [-9.85, 4.42, 32.62], [-7.9, 0.04, 31.22], [-7.9, 2.93, 31.22], [-9.78, 4.45, 29.85], [-9.9, 1.46, 29.86], [-7.91, 2.87, 28.5], [-7.92, 0.07, 28.3], [-9.99, 1.44, 27.15], [-9.79, 4.41, 27.12], [-11.79, 2.95, 39.52], [-11.79, 0.01, 39.55], [-13.73, 1.45, 38.28], [-13.73, 4.46, 38.28], [-11.79, 0.01, 36.81], [-11.79, 2.95, 36.82], [-13.73, 4.42, 35.45], [-13.73, 1.48, 35.45], [-11.79, 2.95, 34.03], [-11.79, 0.0, 34.03], [-13.73, 1.47, 32.62], [-13.73, 4.42, 32.62], [-11.78, 5.86, 31.23], [-11.78, 2.97, 31.24], [-13.78, 4.45, 29.87], [-13.67, 1.46, 29.88], [-11.79, 3.03, 28.53], [-11.79, 5.8, 28.35], [-13.63, 1.45, 27.2], [-13.82, 4.42, 27.16], [-0.14, 2.95, 39.52], [-0.14, 0.01, 39.55], [-2.08, 1.45, 38.28], [-2.08, 4.46, 38.28], [-0.14, 0.01, 36.81], [-0.14, 2.95, 36.82], [-2.08, 4.42, 35.45], [-2.08, 1.48, 35.45], [-0.14, 2.95, 34.03], [-0.14, 0.0, 34.03], [-2.08, 1.47, 32.62], [-2.08, 4.42, 32.62], [-0.15, 0.04, 31.23], [-0.14, 2.93, 31.24], [-2.03, 4.45, 29.84], [-2.14, 1.47, 29.86], [-0.13, 2.87, 28.53], [-0.14, 0.08, 28.35], [-2.13, 1.48, 27.17], [-1.98, 4.44, 27.14]], "relaxed_positions_A": [[-6.84, 5.85, 6.53], [-8.59, 3.86, 7.64], [-9.32, 0.7, 7.71], [-10.29, 2.58, 8.33], [-7.7, 5.56, 8.21], [-6.17, 4.45, 8.83], [-6.91, 1.38, 8.87], [-8.47, 5.27, 10.02], [-9.54, 2.3, 10.38], [-5.98, 0.3, 11.56], [-6.76, 3.02, 11.57], [-7.76, 4.95, 12.16], [-10.35, 2.01, 12.16], [-8.76, 1.0, 12.75], [-9.55, 3.71, 12.75], [-5.97, 1.7, 13.94], [-6.97, 4.59, 14.23], [-8.57, 2.58, 15.42], [-9.36, 5.29, 15.43], [-10.35, 1.34, 16.02], [-7.76, 4.28, 16.02], [-6.17, 3.27, 16.61], [-6.96, 0.1, 16.61], [-8.56, 3.98, 17.8], [-9.56, 0.97, 18.1], [-5.98, 4.85, 19.29], [-6.77, 1.68, 19.29], [-7.76, 3.61, 19.88], [-10.35, 0.67, 19.88], [-8.74, 5.56, 20.41], [-9.55, 2.37, 20.47], [-5.89, 0.35, 21.71], [-6.95, 3.19, 21.95], [-8.72, 1.33, 23.15], [-9.27, 4.19, 23.02], [-10.41, 5.92, 23.84], [-7.82, 3.01, 23.7], [-6.36, 1.86, 24.4], [-6.83, 4.62, 24.34], [-8.88, 2.9, 25.33], [-1.66, 5.85, 6.53], [-3.41, 3.86, 7.64], [-4.14, 0.7, 7.71], [-5.11, 2.58, 8.33], [-2.53, 5.56, 8.21], [-0.99, 4.45, 8.83], [-1.74, 1.38, 8.87], [-3.29, 5.27, 10.02], [-4.36, 2.3, 10.38], [-0.8, 0.3, 11.56], [-1.59, 3.02, 11.57], [-2.59, 4.95, 12.16], [-5.18, 2.01, 12.16], [-3.58, 1.0, 12.75], [-4.38, 3.71, 12.75], [-0.79, 1.7, 13.94], [-1.79, 4.59, 14.23], [-3.39, 2.58, 15.42], [-4.18, 5.29, 15.43], [-5.18, 1.34, 16.02], [-2.59, 4.28, 16.02], [-0.99, 3.27, 16.61], [-1.79, 0.1, 16.61], [-3.38, 3.98, 17.8], [-4.38, 0.97, 18.1], [-0.8, 4.85, 19.29], [-1.6, 1.68, 19.29], [-2.59, 3.61, 19.88], [-5.18, 0.67, 19.88], [-3.57, 5.54, 20.41], [-4.39, 2.39, 20.44], [-0.73, 0.33, 21.69], [-1.82, 3.31, 21.99], [-3.41, 1.18, 22.73], [-4.16, 4.0, 23.34], [-5.09, 6.0, 23.84], [-2.66, 2.75, 23.68], [-1.11, 1.67, 24.26], [-1.74, 4.34, 24.49], [-3.72, 1.91, 25.11], [-12.02, 5.85, 6.53], [-13.77, 3.86, 7.64], [-14.5, 0.7, 7.71], [-15.46, 2.58, 8.33], [-12.88, 5.56, 8.21], [-11.34, 4.45, 8.83], [-12.09, 1.38, 8.87], [-13.64, 5.27, 10.02], [-14.72, 2.3, 10.38], [-11.15, 0.3, 11.56], [-11.94, 3.02, 11.57], [-12.94, 4.95, 12.16], [-15.53, 2.01, 12.16], [-13.93, 1.0, 12.75], [-14.73, 3.71, 12.75], [-11.15, 1.7, 13.94], [-12.15, 4.59, 14.23], [-13.74, 2.58, 15.42], [-14.54, 5.29, 15.43], [-15.53, 1.34, 16.02], [-12.94, 4.28, 16.02], [-11.35, 3.27, 16.61], [-12.14, 0.1, 16.61], [-13.73, 3.98, 17.8], [-14.74, 0.97, 18.1], [-11.15, 4.85, 19.29], [-11.95, 1.68, 19.29], [-12.94, 3.61, 19.88], [-15.53, 0.67, 19.88], [-13.91, 5.57, 20.41], [-14.73, 2.37, 20.47], [-11.09, 0.33, 21.69], [-12.09, 3.06, 21.89], [-13.85, 1.15, 23.16], [-14.47, 4.01, 22.77], [-0.02, 5.68, 23.76], [-13.04, 2.9, 23.6], [-11.54, 1.89, 24.39], [-12.19, 4.6, 24.2], [-14.2, 2.96, 25.16], [-4.03, 2.97, 39.45], [-4.03, 0.03, 39.48], [-5.97, 1.46, 38.21], [-5.97, 4.48, 38.21], [-4.03, 0.03, 36.74], [-4.03, 2.97, 36.75], [-5.97, 4.44, 35.38], [-5.97, 1.5, 35.38], [-4.03, 2.97, 33.96], [-4.03, 0.02, 33.96], [-5.97, 1.49, 32.55], [-5.97, 4.44, 32.55], [-4.03, 5.86, 31.14], [-4.03, 2.99, 31.15], [-6.04, 4.44, 29.76], [-5.89, 1.49, 29.76], [-4.02, 3.08, 28.37], [-4.03, 5.82, 28.26], [-5.89, 1.51, 27.06], [-6.09, 4.46, 27.06], [-7.91, 2.97, 39.45], [-7.91, 0.03, 39.48], [-9.85, 1.46, 38.21], [-9.85, 4.48, 38.21], [-7.91, 0.03, 36.74], [-7.91, 2.97, 36.75], [-9.85, 4.44, 35.38], [-9.85, 1.5, 35.38], [-7.91, 2.97, 33.96], [-7.91, 0.02, 33.96], [-9.85, 1.49, 32.55], [-9.85, 4.44, 32.55], [-7.9, 0.07, 31.14], [-7.91, 2.94, 31.16], [-9.78, 4.45, 29.78], [-9.93, 1.49, 29.78], [-7.92, 2.87, 28.42], [-7.92, 0.12, 28.27], [-10.01, 1.48, 27.07], [-9.76, 4.46, 27.07], [-11.79, 2.97, 39.45], [-11.79, 0.03, 39.48], [-13.74, 1.46, 38.21], [-13.73, 4.48, 38.21], [-11.79, 0.03, 36.74], [-11.79, 2.97, 36.75], [-13.73, 4.44, 35.38], [-13.73, 1.5, 35.38], [-11.79, 2.97, 33.96], [-11.79, 0.02, 33.96], [-13.73, 1.49, 32.55], [-13.73, 4.44, 32.55], [-11.79, 5.86, 31.15], [-11.79, 2.99, 31.16], [-13.81, 4.45, 29.79], [-13.65, 1.49, 29.79], [-11.8, 3.09, 28.41], [-11.79, 5.81, 28.27], [-13.6, 1.48, 27.1], [-13.88, 4.46, 27.1], [-0.15, 2.97, 39.45], [-0.15, 0.03, 39.48], [-2.09, 1.46, 38.21], [-2.09, 4.48, 38.21], [-0.15, 0.03, 36.74], [-0.14, 2.97, 36.75], [-2.09, 4.44, 35.38], [-2.09, 1.5, 35.38], [-0.15, 2.97, 33.96], [-0.15, 0.02, 33.96], [-2.09, 1.49, 32.55], [-2.09, 4.44, 32.55], [-0.15, 0.07, 31.14], [-0.15, 2.94, 31.16], [-2.02, 4.44, 29.77], [-2.18, 1.5, 29.78], [-0.14, 2.85, 28.44], [-0.14, 0.13, 28.3], [-2.15, 1.48, 27.09], [-1.94, 4.44, 27.08]], "largest_force_eV_per_A": 0.046}, "notes_on_the_results": {"warnings": ["CaSnF₆'s bare levels, and so the dipole, are those of its partly filled plane, and may be far from a real surface's. So may the line-up, where the crystals hardly bond.", "Alone, the slab of CaSnF₆ has rearranged, moving an atom of F by 1.6 Å. Its bare levels are that slab's, and the work is measured against it."]}, "run_times": ["structure search with the learned potential PET-MAD and D3 (200 atoms): 539 s on 16 vCPUs (AMD EPYC).", "r²SCAN+rVV10 potentials and edges of a bulk crystal in our DFT code (8 atoms): 6 s on 16 vCPUs (AMD EPYC).", "HSE06 band edges of a bulk crystal in our DFT code (8 atoms): 7 s on 16 vCPUs (AMD EPYC).", "r²SCAN+rVV10 relaxation of a slab in our DFT code, 7 runs (80 to 200 atoms): 61 to 2,158 s each on 16 vCPUs (Intel Xeon).", "r²SCAN+rVV10 single point of a slab in our DFT code, 3 runs (200 atoms): 337 to 558 s each on 60 vCPUs (AMD EPYC, Intel Xeon).", "r²SCAN+rVV10 single point of a slab in our DFT code, 4 runs (80 to 120 atoms): 60 to 185 s each on 16 vCPUs (Intel Xeon)."]}